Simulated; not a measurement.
{"formula": "Ba2Mn3Bi2O2", "space_group": "I4/mmm", "property": "magnetocrystalline anisotropy and orbital moments", "method": {"name": "r²SCAN with spin–orbit coupling, in the projected form, by second variation, summed by tetrahedra", "program": "dft", "known_error": "On 20 ferromagnetic metals in our tests, given their measured structures and orders, it had the measured easy direction for 16 and the anisotropy constant within a factor of two for 10, but another order can reverse its sign. r²SCAN has no unique form for spins that can tilt. On 60 random magnets with small cells, in the DFT code but with smearing, older PAW data and coarser k-meshes, the spin–orbit part in its multicollinear form, which we trust less, differed from the projected form's by a median of 21%, and had the other sign for 6. In the projected form, second variation came within 10% of self-consistent runs for 56 of the 58 of those that had both."}, "notes": ["These values belong to the calculated collinear order, which may well not be the real one, and another order would have others.", "With so heavy an element, second variation can be a third off a self-consistent result.", "The anisotropy is for 0 K, and includes the dipolar energy. We haven't tested the orbital moments against measurements.", "The remaining notes are on the crystal's structure and ground state.", "r²SCAN can give a metal moments that are too large, or that the real one lacks, and can choose the wrong order.", "r²SCAN's large moments on Mn made several metals' volumes over 5% too large in our tests."], "caution": "The crystal's structure or ground state is in some doubt; see the notes after the results.", "values": {"anisotropy_constant_MJ_per_m3": 2.17, "anisotropy_energy_meV_per_magnetic_atom": 0.93, "easy_axis": "c", "hard_axis": "b", "direction_is_clear_of_the_k_point_error": true, "orbital_moments_μB": {"spins along c": {"Mn1": 0.002, "Mn2": 0.082}, "spins along a": {"Mn1": 0.007, "Mn2": 0.054}}}, "structure": {"cell": {"a": 4.379, "c": 21.411}, "sites": [["Ba", "4e", 0, 0, 0.42], ["Mn", "2a", 0, 0, 0], ["Mn", "4d", 0, 0.5, 0.25], ["Bi", "4e", 0, 0, 0.1678], ["O", "4c", 0, 0.5, 0]], "relaxed_in": "r²SCAN", "starting_structure": "a guess, made by putting other elements into a known structure and scaling its cell"}, "ground_state": {"method": "r²SCAN", "program": "dft", "energy_above_hull_meV_per_atom": 34, "magnetic_order": "antiferromagnetic"}, "notes_on_the_results": {"notes": ["In the calculated order, spins are opposed in all of the Mn2–Mn2 pairs at 3.10 Å and in none of the Mn1–Mn1 pairs at 4.38 Å. An element's sites are numbered as they come in the structure. The real crystal's pattern can be another.", "Spin–orbit coupling is added to the collinear state by second variation. In r²SCAN the spin moments within atomic spheres are Mn1 ±4.13, Mn2 ±4.20, O ±0.08 μB.", "The easiest direction is c. Spins along a cost 0.93 meV per magnetic atom more, and along b, the hardest, 1.35. The barrier between the first two is K = 2.17 MJ/m³, to within about 0.01 from the k-points and how they are summed. The order has less symmetry than the crystal, and these directions are for one of its domains.", "In meV per magnetic atom, the energy along a less that along c is made of +0.92 from spin–orbit coupling in second variation with smearing, +0.00 from removing the smearing and +0.00 from the dipolar fields between the atoms (without a sample's shape). Half the change in each element's spin–orbit energy is Ba −0.02, Mn +0.17, Bi +0.59, O +0.01. That splits what two elements cause together equally between them, and would add up to the first part if second order were exact.", "Orbital moments are means over a site's atoms, projected on orthogonalised (Löwdin) atomic orbitals, in second variation, and positive where parallel to the atom's spin.", "The dipolar part is summed over the spin density of the run without spin–orbit coupling. It leaves out each atom's field on itself, taking an atom to be all the points that lie nearest to it. With touching spheres as the atoms, it would be +0.01 meV per magnetic atom, in place of +0.00.", "In its projected form, r²SCAN sees the spin density only along the direction that is being tested, so a tilt of the spins away from that direction has no exchange field.", "The finest k-mesh has 784 points. The directions' energies are summed on it by tetrahedra, which have no smearing but converge more slowly with the k-mesh. The density, the spin and orbital moments and the elements' shares have a Gaussian smearing of 0.1 eV. The PAW data and the cutoff, of 594 eV, are the defaults of the DFT code.", "The remaining notes are on the crystal's structure and ground state.", "The ground state's bands, in r²SCAN, touch or overlap only slightly, and that functional can close a real gap."]}, "run_times": {"this_property": ["r²SCAN single point (18 atoms, 98 k-points, spin-polarised): 37 s on 8 vCPUs (Intel Xeon).", "NumPy and SciPy, dipolar sum over the spin density: 12 s on 8 vCPUs (Intel Xeon).", "r²SCAN single point with force-theorem magnetic anisotropy, continued from the converged state, 2 runs (18 atoms, 98 k-points, spin-polarised): 10 min and 11 min (784-point k-mesh for the non-self-consistent bands) on 8 vCPUs (Intel Xeon).", "Together these used 3.0 vCPU-hours."]}}